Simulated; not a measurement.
{"property": "how strain changes a point defect's energies", "host": "4H-SiC", "formula": "SiC", "defect": "Si on a site of C paired with Si on a site of C", "symbol": "Si_C–Si_C", "method": "Plane-wave PAW DFT, in a supercell of 400 sites with one k-point at Γ, Gaussian smearing of 0.01 eV and no symmetry, at 0 K and without vibrations, dispersion or spin–orbit coupling. Each charge starts from its own lowest site, structure and spin, which a search of many sites, rebonded shapes and random moves had found in r²SCAN and HSE06, without strain and with an older build. HSE06 relaxed the atoms to 0.005 eV/Å without strain, and to 0.01 at each strain of the series. DD-r²SCAN and r²SCAN each moved the atoms again, without strain. Each method has its own lattice and elastic constants, and its cutoff's middle is 390 eV in HSE06, 450 eV in DD-r²SCAN and 450 eV in r²SCAN. DD-r²SCAN is a dielectric-dependent global hybrid on r²SCAN, whose 15.1% of exact exchange is the inverse of r²SCAN's optical permittivity. G₀W₀ gives only the slope of the host's gap, on r²SCAN's orbitals and lattice and among 6×6×2 k-points. Each relaxed cell was searched for lower electronic states, with an open shell's net spin held. A strained one starts from the unstrained structure and magnetic order, so another form may come lower under strain. Dipoles come from the stress less the perfect supercell's, averaged over the defect's own symmetry. Charged formation energies have Kumagai and Oba's correction, with r²SCAN's static permittivity and its slope in the strain. Their dipoles take the band edge's own slope, in place of the program's estimated offset.", "known_error": "Against measurements, and as a share of their mean size, HSE06 missed the volumes of 12 dopants in Si, Ge, GaAs and diamond by 20% on average, the pressure shifts of 16 levels in Si, Ge, GaAs and InP by 19%, and the traceless dipoles of 6 defects in Si and diamond by 26%, with every clear sign right. Most of those levels' shifts are largely the band's own. No other host was checked, and so no oxide or nitride.", "definitions": "Strain and stress are positive in tension. The conventional cell's a lies along x and its b in the plane of x and y, and tensors are listed as xx, yy, zz, yz, xz and xy. The elastic dipole is minus the formation energy's slope in the strain, with the atoms' chemical potentials fixed. The relaxation volume is that energy's slope in the pressure, where 1 Å³ is 6.24 meV/GPa. It's the crystal's change of volume at a fixed number of sites. An atom's listed neighbours are only its nearest, and may leave out bonds that are over about a tenth longer. A charged defect's values depend on where its electrons go, and have the Fermi level tied to the valence band's top unless they name the conduction band. Where a strain splits either edge, dipoles and slopes take its mean, while the series takes the highest valence state and the lowest conduction one. Under biaxial strain the crystal is a film on the named plane with a free face, and under uniaxial stress a bar along the named direction with free sides, both by linear elasticity. Slopes are for the printed orientation under each equivalent plane or direction. The series takes at each sign the one that lowers the energy most, as if the defect could turn. Each charge is oriented and turned by itself, so the difference of two charges' printed slopes needn't be a level's. The values hold only for the printed form and its copies under the host's symmetry. Any form on an unlike site or along an unlike bond (basal instead of along c, or the reverse) wasn't strained, though it can lie close in energy and have slopes of the other sign.", "notes": [], "host_crystal": {"space_group": "P6_3mc", "a_b_c_Å": {"HSE06": [3.073, 3.073, 10.056], "DD-r²SCAN": [3.069, 3.069, 10.048], "r²SCAN": [3.078, 3.078, 10.077]}, "volume_per_atom_Å3": {"HSE06": 10.28, "DD-r²SCAN": 10.25, "r²SCAN": 10.33}, "bulk_modulus_GPa": {"HSE06": 233, "DD-r²SCAN": 235, "r²SCAN": 227}, "elastic_constants_in_HSE06_GPa": {"C11": 528, "C12": 115, "C13": 58, "C33": 577, "C44": 171, "C66": 207}, "band_gap_eV": {"HSE06": 3.15, "DD-r²SCAN": 3.51, "r²SCAN": 2.61}, "gap_under_pressure_meV_per_GPa": {"HSE06": 2.4, "DD-r²SCAN": 3.0, "r²SCAN": 2.2, "G₀W₀": 4.4}, "dipole_to_add_per_unit_charge_for_the_conduction_band_in_HSE06_eV": [-2.6, -2.6, 6.7, 0.0, 0.0, 0.0]}, "states": [{"charge": 2, "net_spin_μB": 0, "structure_in_HSE06": {"point_group_within_0.1_Å": "m", "in_words": "One Si has 4 Si at 2.18 to 2.35 Å and 1 Si at 2.51 Å, and lies 0.30 Å from a site of C, which in the perfect crystal has 4 neighbours at a mean 1.88 Å. One Si has 4 Si at 2.18 to 2.35 Å and 1 Si at 2.51 Å, and lies 0.29 Å from a site of C, which in the perfect crystal has 4 neighbours at a mean 1.88 Å. The host's other largest moves are Si by 0.64 Å, Si by 0.34 Å, Si by 0.34 Å and Si by 0.32 Å.", "nearest_atoms_Å": ["Si 0.63 -1.09 0.00", "Si -0.63 1.09 0.00", "Si -0.99 -2.31 0.80", "Si -2.50 0.30 0.80", "Si 0.83 -1.27 -2.17", "Si -0.69 1.36 -2.17", "Si 1.27 0.73 1.05", "Si 2.54 -2.20 0.79", "Si -0.63 3.30 0.79"]}, "elastic_dipole_eV": {"HSE06": [43.3, 25.3, 46.3, -0.9, -1.5, 15.6], "DD-r²SCAN": [44.3, 26.0, 47.3, -0.8, -1.3, 15.9], "r²SCAN": [43.8, 26.3, 46.2, -0.7, -1.2, 15.2]}, "relaxation_volume_Å3": {"HSE06": 26.4, "DD-r²SCAN": 26.8, "r²SCAN": 27.4}, "relaxation_volume_with_the_Fermi_level_at_the_conduction_band_Å3": {"HSE06": 27.2, "DD-r²SCAN": 27.7, "r²SCAN": 28.1}, "slopes_of_the_formation_energy": {"meV_per_%_of_biaxial_strain": {"(0 0 1)": {"HSE06": -594, "DD-r²SCAN": -617, "r²SCAN": -619}}, "meV_per_%_of_strain_under_uniaxial_stress": {"[1 0 0], [1 1 0]": {"HSE06": -344, "DD-r²SCAN": -357, "r²SCAN": -353}, "[0 1 0]": {"HSE06": -17, "DD-r²SCAN": -25, "r²SCAN": -37}}}}, {"charge": 1, "net_spin_μB": 1, "structure_in_HSE06": {"point_group_within_0.04_Å": "m", "in_words": "One Si has 4 Si at 2.17 to 2.23 Å, and lies on a site of C, which in the perfect crystal has 4 neighbours at a mean 1.88 Å. A second has the same distances. The host's other largest moves are Si by 0.53 Å, Si by 0.31 Å and Si by 0.31 Å. The largest moments, in μB, are 0.15 on Si, 0.15 on Si and 0.12 on Si.", "nearest_atoms_Å": ["Si 0.70 -1.22 0.00", "Si -0.70 1.22 0.00", "Si -1.00 -2.32 0.76", "Si -2.51 0.30 0.76", "Si 0.80 -1.30 -2.18", "Si 1.17 0.67 0.96", "Si -0.72 1.34 -2.18", "Si 2.51 -2.28 0.75", "Si -0.71 3.31 0.75"]}, "elastic_dipole_eV": {"HSE06": [43.8, 33.5, 47.2, -0.5, -0.8, 8.9], "DD-r²SCAN": [44.8, 34.3, 48.2, -0.4, -0.7, 9.1], "r²SCAN": [44.0, 34.0, 47.0, -0.3, -0.6, 8.7]}, "relaxation_volume_Å3": {"HSE06": 28.6, "DD-r²SCAN": 29.0, "r²SCAN": 29.4}, "relaxation_volume_with_the_Fermi_level_at_the_conduction_band_Å3": {"HSE06": 29.0, "DD-r²SCAN": 29.4, "r²SCAN": 29.8}, "slopes_of_the_formation_energy": {"meV_per_%_of_biaxial_strain": {"(0 0 1)": {"HSE06": -678, "DD-r²SCAN": -703, "r²SCAN": -696}}, "meV_per_%_of_strain_under_uniaxial_stress": {"[1 0 0], [1 1 0]": {"HSE06": -331, "DD-r²SCAN": -344, "r²SCAN": -339}, "[0 1 0]": {"HSE06": -143, "DD-r²SCAN": -154, "r²SCAN": -158}}}}, {"charge": 0, "net_spin_μB": 0, "structure_in_HSE06": {"point_group_within_0.1_Å": "m", "in_words": "One Si has 4 Si at 2.15 to 2.16 Å, and lies on a site of C, which in the perfect crystal has 4 neighbours at a mean 1.88 Å. A second has the same distances. The host's other largest moves are Si by 0.43 Å.", "nearest_atoms_Å": ["Si 0.00 -0.87 -1.26", "Si 0.00 0.87 1.26", "Si 0.00 1.24 -0.87", "Si 1.74 1.89 1.99", "Si -1.74 1.89 1.99", "Si 0.00 -1.17 1.96", "Si 1.75 -1.89 -0.52", "Si -1.75 -1.89 -0.52", "Si 0.00 -0.90 -3.41"]}, "Bader_charges_and_volumes_in_HSE06": "Si +1.78 e and 8.0 Å³; Si +1.78 e and 8.1 Å³", "elastic_dipole_eV": {"HSE06": [45.8, 45.0, 42.4, -3.0, 0.0, 0.0], "DD-r²SCAN": [46.8, 46.0, 43.3, -3.0, 0.0, 0.0], "r²SCAN": [45.6, 44.8, 42.1, -3.0, 0.0, 0.0]}, "relaxation_volume_Å3": {"HSE06": 30.6, "DD-r²SCAN": 30.9, "r²SCAN": 31.2}, "slopes_of_the_formation_energy": {"meV_per_%_of_biaxial_strain": {"(0 0 1)": {"HSE06": -824, "DD-r²SCAN": -849, "r²SCAN": -829}}, "meV_per_%_of_strain_under_uniaxial_stress": {"[1 0 0]": {"HSE06": -331, "DD-r²SCAN": -343, "r²SCAN": -336}, "[1 1 0], [0 1 0]": {"HSE06": -324, "DD-r²SCAN": -336, "r²SCAN": -329}}}}], "levels": [{"transition": "(+2/+1)", "above_the_valence_band_eV": {"HSE06": 0.86, "DD-r²SCAN": 0.93, "r²SCAN": 0.48}, "growth_of_its_distance_from_the_valence_band_meV_per_GPa": {"HSE06": 14, "DD-r²SCAN": 14, "r²SCAN": 13}, "growth_of_its_distance_from_the_conduction_band_meV_per_GPa": {"HSE06": -11, "DD-r²SCAN": -11, "r²SCAN": -11}}, {"transition": "(+1/0)", "notes": ["These charges' lowest forms are different centres, on unlike sites, along unlike axes or with their parts exchanged. So this level and its shifts hold only if the defect can move from one to the other."], "above_the_valence_band_eV": {"HSE06": 1.19, "DD-r²SCAN": 1.34, "r²SCAN": 0.88}, "growth_of_its_distance_from_the_valence_band_meV_per_GPa": {"HSE06": 12, "DD-r²SCAN": 12, "r²SCAN": 11}, "growth_of_its_distance_from_the_conduction_band_meV_per_GPa": {"HSE06": -10, "DD-r²SCAN": -9, "r²SCAN": -9}}], "agreement_of_the_methods": "Each of the defect's volumes and slopes has 3 methods. Of the 18 that aren't close to zero, they agree on every sign, and their range is a median 4% of the largest size. They agree on the order of the charges' volumes.", "series_in_HSE06": {"hydrostatic_pressure": {"volume_change_%": [-1.5, 0.0, 1.5], "pressure_GPa": [3.6, 0.0, -3.38], "band_gap_eV": [3.154, 3.146, 3.137], "charge_+2": {"change_in_formation_energy_meV": [580, 0, -569], "the_same_at_the_conduction_band_meV": [596, 0, -587], "mean_distance_from_Si_to_its_4_nearest_Si_Å": [2.22, 2.229, 2.238]}, "charge_+1": {"change_in_formation_energy_meV": [629, 0, -616], "the_same_at_the_conduction_band_meV": [637, 0, -625], "mean_distance_from_Si_to_its_4_nearest_Si_Å": [2.177, 2.185, 2.193]}, "charge_0": {"change_in_formation_energy_meV": [674, 0, -658], "mean_distance_from_Si_to_its_4_nearest_Si_Å": [2.144, 2.154, 2.162]}, "(+2/+1)_above_the_valence_band_eV": [0.906, 0.858, 0.811], "(+1/0)_between_different_centres_above_the_valence_band_eV": [1.238, 1.194, 1.151]}, "biaxial_strain_on_(0 0 1)": {"strain_%": [-2.0, -1.0, 0.0, 1.0, 2.0], "stress_GPa": [-13.71, -6.58, 0.0, 6.06, 11.62], "volume_change_per_unit_strain": 1.8, "band_gap_eV": [2.986, 3.073, 3.146, 3.145, 3.042], "rise_of_the_valence_top_beyond_its_mean_slope_meV": [14, 3, 0, 62, 158], "charge_+2": {"change_in_formation_energy_meV": [1206, 598, 0, -471, -878], "the_same_at_the_conduction_band_meV": [886, 453, 0, -473, -1085], "mean_distance_from_Si_to_its_4_nearest_Si_Å": [2.208, 2.219, 2.229, 2.239, 2.249]}, "charge_+1": {"change_in_formation_energy_meV": [1370, 682, 0, -614, -1190], "the_same_at_the_conduction_band_meV": [1210, 609, 0, -615, -1294], "mean_distance_from_Si_to_its_4_nearest_Si_Å": [2.168, 2.176, 2.185, 2.194, 2.203]}, "charge_0": {"change_in_formation_energy_meV": [1689, 835, 0, -812, -1601], "mean_distance_from_Si_to_its_4_nearest_Si_Å": [2.131, 2.143, 2.154, 2.165, 2.176]}, "(+2/+1)_above_the_valence_band_eV": [1.022, 0.941, 0.858, 0.715, 0.545], "(+1/0)_between_different_centres_above_the_valence_band_eV": [1.513, 1.346, 1.194, 0.995, 0.783]}, "uniaxial_stress_along_[1 0 0]_unless_another_is_named": {"strain_%": [-1.0, 0.0, 1.0], "stress_GPa": [-5.12, 0.0, 4.87], "volume_change_per_unit_strain": 0.71, "band_gap_eV": [3.04, 3.146, 3.068], "rise_of_the_valence_top_beyond_its_mean_slope_meV": [55, 0, 50], "charge_+2": {"direction": ["[0 1 0]", null, "[1 0 0]"], "change_in_formation_energy_meV": [118, 0, -247], "the_same_at_the_conduction_band_meV": [-94, 0, -403], "mean_distance_from_Si_to_its_4_nearest_Si_Å": [2.226, 2.229, 2.234]}, "charge_+1": {"direction": ["[0 1 0]", null, "[1 0 0]"], "change_in_formation_energy_meV": [191, 0, -283], "the_same_at_the_conduction_band_meV": [85, 0, -361], "mean_distance_from_Si_to_its_4_nearest_Si_Å": [2.183, 2.185, 2.189]}, "charge_0": {"direction": ["[1 1 0]", null, "[1 0 0]"], "change_in_formation_energy_meV": [323, 0, -331], "mean_distance_from_Si_to_its_4_nearest_Si_Å": [2.149, 2.154, 2.158]}, "(+2/+1)_above_the_valence_band_eV": [0.931, 0.858, 0.822], "(+1/0)_between_different_centres_above_the_valence_band_eV": [1.325, 1.194, 1.146]}}, "run_times": ["HSE06 relaxation and search for lower states of the perfect supercell, in the DFT code (400 atoms): 36 s on one H200.", "HSE06 relaxation and search for lower states, in the DFT code, 3 runs (400 atoms): 33 to 43 s each on one H100.", "HSE06 relaxations and searches for lower states under strain of the perfect supercell, in the DFT code, 4 runs (400 atoms): 63 to 113 s each on one H200.", "HSE06 relaxations and searches for lower states under strain, in the DFT code, 3 runs (400 atoms): 187 to 218 s each on one H100.", "HSE06 relaxations and searches for lower states under strain of the perfect supercell, in the DFT code (400 atoms): 61 s on one H100.", "DD-r²SCAN relaxation and search for lower states of the perfect supercell, in the DFT code (400 atoms): 45 s on one H100.", "DD-r²SCAN relaxation and search for lower states, in the DFT code, 3 runs (400 atoms): 43 to 63 s each on one H100.", "r²SCAN relaxation and search for lower states of the perfect supercell, in the DFT code (400 atoms): 122 s on 16 vCPUs (AMD EPYC).", "r²SCAN relaxation and search for lower states, in the DFT code, 3 runs (400 atoms): 183 to 616 s each on 16 vCPUs (AMD EPYC 9755)."]}